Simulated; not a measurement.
{"material": "I4₁md NbP(101) on P-4m2 InGaAs₂(100) [zincblende (110)]", "family": "metals on semiconductors and insulators", "design": {"substrate": "InGaAs2", "film": "NbP", "fit": 1}, "method": "One abrupt interface between two stoichiometric slabs in vacuum, at 0 K, with the film strained to the substrate. Indices are on the axes of each space group's standard setting. Each crystal was relaxed beforehand in r²SCAN+rVV10 in VASP. The learned potential PET-MAD ranked its faces and endings, and with D3 chose the arrangement, and but for magnetic metals and some other magnets set the film's thinning and inner displacements and each slab's far face, which DFT holds as they are. r²SCAN+rVV10 in our DFT code (PAW, 480 eV, dipole correction) relaxed up to 6 Å on each side of the interface, and the same atoms of each slab alone, for up to three pairs of endings. The values are those of the pair with the highest work of separation less the cost of its two cuts, which is the potential's less what the bare slabs gain in DFT. Band edges are those of the unstrained bulk crystals in HSE06, plus any spin–orbit shift from r²SCAN in VASP, lined up by the atoms' potentials in each slab's middle, and followed to the interface along any field there.", "check_against_measurements": {"summary": "The barriers were compared with published measurements on 249 pairs, whatever face was measured and with a pair's two barriers related by its measured gap, and were 0.45 eV off for electrons and 0.53 for holes (root mean square), with the largest misses on wide gaps. Their differences between two substrates under one metal beat predicting none, though for electrons only narrowly without the gaps of over 5 eV, but those between two metals on one substrate didn't: they were 0.44 eV off against 0.38, though 70% of those measured at 0.2 eV or more had the right sign. The works were compared with those of 62 pairs, mostly from liquid drops on ceramics or glass and then raised by 28% (the median by which the solid metals' calculated surface energies exceed their liquids' measured surface tensions), and were 0.76 J/m² too high on average, most of all on nitrides, SiC and diamond, and their differences were worse than predicting none (1.04 against 0.54 J/m²). The dipole is unchecked. Where two metals' barriers were calculated to differ by 0.65 eV or more, the measured difference was typically a third of that, so a ranking of metals is the calculation's, and may not hold in real contacts. The 25 electron barriers that were calculated at 0.6 eV or less, with 1.5 eV or more for holes, were 0.5 eV too low on average. About a fifth of the library was added after this comparison: most of its magnets, ordered alloys and semimetals, every crystal of over 24 atoms, and those with Pr, Nd or a noble gas. Eleven electron barriers with those metals, seven of them Cr's, were then 0.77 eV off, or 0.43 without Cr on BN, which was 2.2 eV too low. Three more were stopped unfinished.", "properties": {"electron barrier": {"bar": "missed, with an error in a change of substrate of 0.63 eV, against a bar of 0.40 and 1.31 for predicting no change", "least_change_taken_as_resolved": "0.65 eV"}, "hole barrier": {"bar": "missed, with an error in a change of substrate of 0.80 eV, against a bar of 0.40 and 1.71 for predicting no change", "least_change_taken_as_resolved": "0.8 eV"}}, "failed": {"a barrier's change between two metals on one substrate": "an error of 0.44 eV, against a bar of 0.40 and 0.38 for predicting no change", "work of separation": "an error in a change of 1.04 J/m², against a bar of 0.45 and 0.54 for predicting no change"}}, "known_limit": "Against measurements of liquid metals on crystals with a gap, this method's works of separation did worse than predicting no change. They are those of ideal, clean faces, and can be many times the measured ones, above all on diamond, SiC and nitrides.", "warnings": ["Under this face, InGaAs₂'s ordered cell has planes with unlike shares of In and Ga, where a random alloy's are alike. So its bare levels and the values belong to this ordering and ending, and needn't be the alloy's.", "InGaAs₂ is a small ordered cell, which stands for a crystal whose mixed atoms are usually disordered. Its gap and band edges may differ from a random one's by a few tenths of an eV.", "Nothing tests how far the two crystals would react in time, or whether this interface could be grown. Other faces, endings or oxygen contents can give very different values."], "caution": "Some of these results are doubtful; see the notes after them.", "substrate": {"formula": "InGaAs2", "space_group": "P-4m2", "lattice_lengths_A": [4.129, 4.129, 5.929], "face": "(100)", "cells_in_the_ending": 1, "outer_planes_before_relaxing": "GaAs, InAs at 2.1 Å", "on_the_relaxed_bare_face": "each element's outermost atom lies at a depth of 0.0 Å for As, 0.8 Å for Ga and 2.2 Å for In", "hse06_gap_eV": 0.56, "r2scan_rvv10_gap_without_spin_orbit_coupling_eV": 0.33, "spin_orbit_coupling_included": true, "bare_ionisation_energy_eV": 5.18, "bare_electron_affinity_eV": 4.62}, "film": {"formula": "NbP", "space_group": "I4_1md", "lattice_lengths_A": [3.334, 3.334, 11.399], "face": "(101)", "cells_in_the_ending": 1, "outer_planes_before_relaxing": "P, Nb at 0.5 Å, Nb at 1.3 Å, P at 2.4 Å", "on_the_relaxed_bare_face": "each element's outermost atom lies at a depth of 0.0 Å for P and 0.5 Å for Nb", "note": "The lattice lengths are the unstrained crystal's, and the bare levels the strained film's.", "bare_work_function_eV": 4.51}, "fit": "5 cells of NbP(101) on 4 of InGaAs₂(100), with [1-5-1] along [021], in 97.9 Å² and 176 atoms; the film is strained by −0.1% and −0.9% in the plane and +0.6% along its normal", "values": {"electron_barrier_eV": 0.06, "hole_barrier_eV": 0.5, "work_of_separation_J_per_m2": 1.72, "shortest_distance_across_A": 2.39, "interface_dipole_eV": -0.17}, "standard_errors": {"electron_barrier_eV": 0.2, "hole_barrier_eV": 0.2, "interface_dipole_eV": 0.2}, "definitions": {"electron_barrier_eV": "The substrate's conduction edge less the Fermi level.", "hole_barrier_eV": "The Fermi level less the substrate's valence edge.", "work_of_separation_J_per_m2": "The energy to part the interface into two relaxed slabs, with the film still strained.", "shortest_distance_across_A": "The shortest distance between an atom of the substrate and one of the film.", "interface_dipole_eV": "How far joining raises the film's levels against the substrate's, from where a common vacuum level puts them.", "standard_errors": "Rough allowances for tied endings, a field in a slab, charge in r²SCAN's bands or a semimetal's gap on the k-mesh. They aren't statistical, and leave out the method's own error."}, "search": ["the learned potential PET-MAD, with D3's dispersion, relaxed 64 placings of 4 pairs of endings, and has a work of separation of 2.06 J/m² for this one", "InGaAs₂ ends, before relaxing and in one cell of its face, in GaAs, InAs at 2.1 Å", "NbP ends, before relaxing and in one cell of its face, in P, Nb at 0.5 Å, Nb at 1.3 Å, P at 2.4 Å", "InGaAs₂'s indices are on its ordered cell's axes, and its (100) is the (110) face of its parent zincblende"], "other_endings": ["in the same DFT with InGaAs₂ ending in InAs, GaAs at 2.1 Å, which ranks 0.14 J/m² behind: electron barrier 0.10 eV, hole barrier 0.46 eV, dipole +0.03 eV and work of separation 1.58 J/m², with a bare ionisation energy of 4.94 eV for InGaAs₂ and P–In nearest across (its joined cell's furthest atom, of In, moved 0.37 Å; less sure, for charge in r²SCAN's own bands)", "in the same DFT with InGaAs₂ ending in InAs, GaAs at 2.1 Å and NbP ending in P, P at 0.8 Å, Nb at 1.3 Å, Nb at 2.1 Å, which ranks 0.45 J/m² behind: electron barrier −0.13 eV, hole barrier 0.69 eV, dipole +1.26 eV and work of separation 1.43 J/m², with a bare ionisation energy of 4.94 eV for InGaAs₂, a bare work function of 5.51 eV for NbP and P–As nearest across (its joined cell's furthest atom, of In, moved 0.53 Å; less sure, for charge in r²SCAN's own bands and a negative barrier)"], "bonding": "shortest distance across 2.39 Å (P–Ga, the film's atom first); contacts within 1.17 times their covalent radii and 0.7 Å of both atoms' shortest: P–Ga 4.1 per nm² at 2.39–2.57 Å, Nb–Ga 5.1 per nm² at 2.56–2.93 Å, Nb–As 12.3 per nm² at 2.60–2.86 Å", "structure": {"cell_A": [[8.257, 5.929, 0.0], [-8.257, 5.929, 0.0], [0.0, 0.0, 50.4]], "symbols": "In As Ga As In As Ga As In As Ga As In As Ga As In As Ga As In As Ga As In As Ga As In As Ga As In As Ga As In As Ga As In As Ga As In As Ga As In As Ga As In As Ga As In As Ga As In As Ga As In As Ga As In As Ga As In As Ga As In As Ga As In As Ga As In As Ga As In As Ga As In As Ga As P Nb Nb P P Nb Nb P P Nb Nb P P Nb Nb P P Nb Nb P P Nb Nb P P Nb Nb P P Nb Nb P P Nb Nb P P Nb Nb P P Nb Nb P P Nb Nb P P Nb Nb P P Nb Nb P P Nb Nb P P Nb Nb P P Nb Nb P P Nb Nb P P Nb Nb P P Nb Nb P", "substrate_atoms": 96, "positions_from_the_learned_potential_A": [[-4.13, 5.51, 7.64], [-2.07, 10.03, 7.01], [-2.06, 8.91, 9.21], [-4.13, 7.53, 9.25], [-4.13, 5.92, 11.35], [-2.06, 10.24, 11.32], [-2.06, 8.89, 13.39], [-4.13, 7.53, 13.39], [-4.13, 5.93, 15.46], [-2.06, 10.26, 15.46], [-2.06, 8.89, 17.52], [-4.13, 7.53, 17.52], [-4.13, 5.93, 19.59], [-2.06, 10.26, 19.59], [-2.06, 8.89, 21.65], [-4.13, 7.53, 21.65], [-4.13, 5.93, 23.72], [-2.06, 10.26, 23.72], [-2.1, 8.89, 25.75], [-4.14, 7.46, 25.91], [-4.24, 5.79, 28.0], [6.06, 4.65, 27.55], [-2.28, 9.48, 29.63], [-4.05, 6.84, 30.41], [-0.01, 11.44, 7.64], [2.06, 4.1, 7.01], [2.07, 2.98, 9.21], [0.0, 1.6, 9.25], [0.0, 11.85, 11.35], [2.06, 4.31, 11.32], [2.06, 2.96, 13.39], [-0.0, 1.6, 13.39], [0.0, 0.0, 15.46], [2.06, 4.33, 15.46], [2.06, 2.96, 17.52], [-0.0, 1.6, 17.52], [0.0, 0.0, 19.59], [2.06, 4.33, 19.59], [2.06, 2.96, 21.65], [-0.0, 1.6, 21.65], [0.0, 0.0, 23.72], [2.06, 4.33, 23.72], [2.08, 2.91, 25.71], [0.06, 1.51, 25.9], [0.15, 11.72, 28.02], [2.06, 4.56, 27.56], [2.35, 3.52, 29.64], [0.78, 0.94, 30.4], [-0.01, 5.51, 7.64], [2.06, 10.03, 7.01], [2.07, 8.91, 9.21], [0.0, 7.53, 9.25], [0.0, 5.92, 11.35], [2.06, 10.24, 11.32], [2.06, 8.89, 13.39], [0.0, 7.53, 13.39], [0.0, 5.93, 15.46], [2.06, 10.26, 15.46], [2.06, 8.89, 17.52], [0.0, 7.53, 17.52], [0.0, 5.93, 19.59], [2.06, 10.26, 19.59], [2.06, 8.89, 21.65], [0.0, 7.53, 21.65], [0.0, 5.93, 23.72], [2.06, 10.26, 23.72], [2.08, 8.93, 25.75], [-0.01, 7.57, 25.82], [-0.13, 6.0, 27.91], [2.08, 9.96, 27.96], [2.34, 7.95, 29.67], [-0.59, 6.89, 30.4], [4.12, 5.51, 7.64], [-2.07, 4.1, 7.01], [-2.06, 2.98, 9.21], [4.13, 7.53, 9.25], [4.13, 5.92, 11.35], [-2.06, 4.31, 11.32], [-2.06, 2.96, 13.39], [4.13, 7.53, 13.39], [4.13, 5.93, 15.46], [-2.06, 4.33, 15.46], [-2.06, 2.96, 17.52], [4.13, 7.53, 17.52], [4.13, 5.93, 19.59], [-2.06, 4.33, 19.59], [-2.06, 2.96, 21.65], [4.13, 7.53, 21.65], [4.13, 5.93, 23.72], [-2.06, 4.33, 23.72], [-2.0, 2.87, 25.65], [4.14, 7.58, 25.73], [3.99, 6.35, 28.02], [-2.1, 4.32, 27.6], [-1.61, 3.07, 29.54], [5.53, 6.91, 30.37], [4.17, 4.56, 43.39], [2.53, 8.42, 42.18], [2.53, 5.1, 41.53], [4.18, 6.96, 41.02], [4.18, 3.78, 40.14], [2.53, 7.4, 39.1], [2.53, 4.21, 38.29], [4.18, 6.03, 37.76], [-4.08, 8.76, 36.96], [2.53, 6.45, 35.89], [2.53, 3.26, 35.08], [4.18, 5.09, 34.52], [2.52, 7.8, 33.79], [2.54, 5.54, 32.7], [4.16, 8.35, 32.01], [4.14, 4.15, 31.29], [-0.78, 10.49, 43.39], [-2.42, 2.49, 42.18], [5.83, 5.1, 41.53], [-0.77, 1.03, 41.02], [-0.77, 9.71, 40.14], [5.83, 7.4, 39.1], [5.83, 4.21, 38.29], [7.48, 6.03, 37.76], [-0.77, 8.76, 36.96], [5.83, 6.45, 35.88], [-2.43, 9.19, 35.08], [-0.79, 11.02, 34.52], [-2.42, 1.88, 33.77], [5.81, 5.55, 32.64], [-0.81, 2.33, 31.91], [-0.75, 10.08, 31.39], [-5.74, 4.56, 43.39], [0.88, 2.49, 42.18], [0.88, 11.03, 41.53], [-5.73, 6.96, 41.02], [2.53, 9.71, 40.14], [0.88, 1.47, 39.1], [0.88, 10.13, 38.29], [-5.73, 6.03, 37.76], [2.53, 8.76, 36.96], [-7.39, 6.46, 35.88], [0.87, 9.19, 35.1], [-5.74, 5.09, 34.55], [0.87, 1.88, 33.76], [-7.37, 5.53, 32.65], [2.51, 2.25, 31.88], [-5.73, 4.15, 31.37], [0.87, 4.56, 43.39], [-0.77, 8.42, 42.18], [-0.77, 5.1, 41.53], [0.88, 6.96, 41.02], [0.88, 3.78, 40.14], [-0.77, 7.4, 39.1], [-0.77, 4.21, 38.29], [0.88, 6.03, 37.76], [0.88, 2.83, 36.96], [-0.77, 6.46, 35.88], [-0.77, 3.26, 35.09], [0.89, 5.08, 34.54], [-0.78, 7.84, 33.78], [-0.74, 5.57, 32.69], [0.91, 8.3, 31.98], [0.88, 4.17, 31.41], [-2.43, 4.56, 43.39], [-4.07, 8.42, 42.18], [-4.08, 5.1, 41.53], [-2.42, 6.96, 41.02], [-2.43, 3.78, 40.14], [-4.08, 7.4, 39.1], [-4.08, 4.21, 38.29], [-2.43, 6.03, 37.76], [-2.43, 2.83, 36.96], [-4.08, 6.46, 35.88], [-4.07, 3.26, 35.09], [-2.42, 5.09, 34.54], [-4.07, 7.82, 33.75], [-4.1, 5.53, 32.67], [-2.4, 8.21, 31.87], [-2.42, 4.21, 31.47]], "relaxed_positions_A": [[-4.13, 5.51, 7.64], [-2.07, 10.03, 7.01], [-2.06, 8.91, 9.21], [-4.13, 7.53, 9.25], [-4.13, 5.92, 11.35], [-2.06, 10.24, 11.32], [-2.06, 8.89, 13.39], [-4.13, 7.53, 13.39], [-4.13, 5.93, 15.46], [-2.06, 10.26, 15.46], [-2.06, 8.89, 17.52], [-4.13, 7.53, 17.52], [-4.13, 5.93, 19.59], [-2.06, 10.26, 19.59], [-2.06, 8.89, 21.65], [-4.13, 7.53, 21.65], [-4.13, 5.93, 23.72], [-2.06, 10.26, 23.72], [-2.09, 8.87, 25.74], [-4.13, 7.44, 25.9], [-4.27, 5.78, 28.01], [6.1, 4.6, 27.55], [-2.17, 9.29, 29.55], [-4.07, 6.87, 30.4], [-0.01, 11.44, 7.64], [2.06, 4.1, 7.01], [2.07, 2.98, 9.21], [0.0, 1.6, 9.25], [0.0, 11.85, 11.35], [2.06, 4.31, 11.32], [2.06, 2.96, 13.39], [0.0, 1.6, 13.39], [0.0, 0.0, 15.46], [2.06, 4.33, 15.46], [2.06, 2.96, 17.52], [0.0, 1.6, 17.52], [0.0, 0.0, 19.59], [2.06, 4.33, 19.59], [2.06, 2.96, 21.65], [0.0, 1.6, 21.65], [0.0, 0.0, 23.72], [2.06, 4.33, 23.72], [2.08, 2.88, 25.7], [0.05, 1.51, 25.89], [0.18, 11.71, 28.01], [2.07, 4.51, 27.52], [2.32, 3.48, 29.61], [0.74, 0.97, 30.39], [-0.01, 5.51, 7.64], [2.06, 10.03, 7.01], [2.07, 8.91, 9.21], [0.0, 7.53, 9.25], [0.0, 5.92, 11.35], [2.06, 10.24, 11.32], [2.06, 8.89, 13.39], [0.0, 7.53, 13.39], [0.0, 5.93, 15.46], [2.06, 10.26, 15.46], [2.06, 8.89, 17.52], [0.0, 7.53, 17.52], [0.0, 5.93, 19.59], [2.06, 10.26, 19.59], [2.06, 8.89, 21.65], [0.0, 7.53, 21.65], [0.0, 5.93, 23.72], [2.06, 10.26, 23.72], [2.08, 8.94, 25.77], [-0.0, 7.56, 25.8], [-0.07, 6.01, 27.91], [2.08, 9.9, 28.0], [2.44, 7.77, 29.74], [-0.53, 6.92, 30.38], [4.12, 5.51, 7.64], [-2.07, 4.1, 7.01], [-2.06, 2.98, 9.21], [4.13, 7.53, 9.25], [4.13, 5.92, 11.35], [-2.06, 4.31, 11.32], [-2.06, 2.96, 13.39], [4.13, 7.53, 13.39], [4.13, 5.93, 15.46], [-2.06, 4.33, 15.46], [-2.06, 2.96, 17.52], [4.13, 7.53, 17.52], [4.13, 5.93, 19.59], [-2.06, 4.33, 19.59], [-2.06, 2.96, 21.65], [4.13, 7.53, 21.65], [4.13, 5.93, 23.72], [-2.06, 4.33, 23.72], [-2.0, 2.87, 25.67], [4.15, 7.57, 25.73], [4.0, 6.28, 28.0], [-2.08, 4.36, 27.59], [-1.67, 3.07, 29.52], [5.47, 6.91, 30.39], [4.16, 4.59, 43.44], [2.52, 8.45, 42.23], [2.52, 5.13, 41.58], [4.17, 6.99, 41.06], [4.16, 3.81, 40.19], [2.51, 7.43, 39.15], [2.51, 4.24, 38.34], [4.16, 6.06, 37.8], [-4.09, 8.79, 37.01], [2.52, 6.49, 35.93], [2.52, 3.3, 35.12], [4.17, 5.12, 34.57], [2.51, 7.83, 33.82], [2.52, 5.56, 32.71], [4.14, 8.4, 32.05], [4.12, 4.17, 31.3], [-0.8, 10.52, 43.44], [-2.44, 2.52, 42.23], [5.82, 5.13, 41.58], [-0.79, 1.07, 41.06], [-0.79, 9.74, 40.19], [5.82, 7.43, 39.15], [5.82, 4.24, 38.34], [7.47, 6.06, 37.8], [-0.79, 8.79, 37.01], [5.81, 6.49, 35.93], [-2.45, 9.23, 35.12], [-0.8, 11.06, 34.57], [-2.43, 1.92, 33.81], [5.79, 5.58, 32.69], [-0.82, 2.37, 31.93], [-0.81, 10.14, 31.4], [-5.75, 4.59, 43.44], [0.87, 2.52, 42.23], [0.86, 11.06, 41.58], [-5.74, 6.99, 41.06], [2.51, 9.74, 40.19], [0.86, 1.5, 39.15], [0.86, 10.17, 38.34], [-5.74, 6.06, 37.8], [2.51, 8.79, 37.01], [-7.4, 6.49, 35.92], [0.86, 9.23, 35.13], [-5.75, 5.13, 34.58], [0.86, 1.92, 33.78], [-7.41, 5.58, 32.68], [2.5, 2.27, 31.89], [-5.74, 4.2, 31.44], [0.85, 4.59, 43.44], [-0.79, 8.45, 42.23], [-0.79, 5.13, 41.58], [0.86, 6.99, 41.06], [0.86, 3.81, 40.19], [-0.79, 7.43, 39.15], [-0.79, 4.24, 38.34], [0.86, 6.06, 37.8], [0.86, 2.86, 37.01], [-0.78, 6.5, 35.92], [-0.78, 3.3, 35.13], [0.87, 5.13, 34.58], [-0.8, 7.86, 33.79], [-0.76, 5.6, 32.71], [0.9, 8.37, 32.02], [0.89, 4.2, 31.41], [-2.45, 4.59, 43.44], [-4.09, 8.45, 42.23], [-4.09, 5.13, 41.58], [-2.44, 6.99, 41.06], [-2.44, 3.81, 40.19], [-4.09, 7.43, 39.15], [-4.09, 4.24, 38.34], [-2.44, 6.06, 37.8], [-2.44, 2.86, 37.01], [-4.09, 6.49, 35.91], [-4.09, 3.3, 35.14], [-2.43, 5.13, 34.58], [-4.09, 7.86, 33.78], [-4.09, 5.59, 32.7], [-2.42, 8.26, 31.89], [-2.41, 4.24, 31.46]], "largest_force_eV_per_A": 0.06}, "notes_on_the_results": {"warnings": ["The Fermi level has reached r²SCAN's own conduction band, whose carriers hold it back, so the barriers are less sure. The edges are read just behind the relaxed atoms.", "The joined cell has rearranged, moving an atom of As in InGaAs₂ by 1.6 Å, and another search could end elsewhere."]}, "run_times": ["structure search with the learned potential PET-MAD and D3 (176 atoms): 414 s on 16 vCPUs (AMD EPYC).", "r²SCAN+rVV10 potentials and edges of a bulk crystal in our DFT code (4 atoms): 6 s on 16 vCPUs (AMD EPYC).", "HSE06 band edges of a bulk crystal in our DFT code (4 atoms): 7 s on 16 vCPUs (AMD EPYC).", "r²SCAN+rVV10 relaxation of a slab in our DFT code, 7 runs (80 to 176 atoms): 54 to 502 s each on 16 vCPUs (AMD EPYC, Intel Xeon).", "r²SCAN+rVV10 single point of a slab in our DFT code, 3 runs (176 atoms): 289 to 376 s each on 60 vCPUs (AMD EPYC, Intel Xeon).", "r²SCAN+rVV10 single point of a slab in our DFT code, 4 runs (80 to 96 atoms): 70 to 214 s each on 16 vCPUs (AMD EPYC, Intel Xeon)."]}